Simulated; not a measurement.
{"series": "The wires of CoSi (B20) along [111]", "what_changes": "the diameter, and with it the cross-section's shape and any surplus element", "about": "These values are gathered from the members' own records, and the series may have further members that aren't given here. A pair of members is compared in the methods that have both. The methods disagree on it if two put it in opposite orders, each by more than any stated margin, and it's otherwise too close to tell if one is within that margin. Signs are counted likewise. A percentage is null where the mean size is within the margin. Agreement between methods doesn't show that they're right.", "quantities": [{"quantity": "the ballistic conductance per area along [111], in 1/(fΩ m²)", "methods_and_checks": ["Plane-wave DFT in VASP, for perfect, free-standing cuts through the crystal, relaxed in r²SCAN in their shortest repeat, and scaled to each other method's lattice. Sizes are nominal. The ballistic conductance counts the open channels at 300 K, and isn't a resistivity. It hasn't been checked against measurements."], "members": [{"member": "0.42 nm, of Co5Si5", "note": "An atom moved by 1.3 Å from the ideal cut, so this has partly rebuilt itself, and may no longer have the named faces or the crystal's packing. A start with moments didn't settle or gave no result, so a lower magnetic state may be missed. It has moments in r²SCAN, unlike the bulk in these runs. r²SCAN tends to overestimate a metal's moments, so they may be too large or spurious.", "r²SCAN": 0.416, "PBEsol": 0.772, "RPBE": 0.622}, {"member": "0.59 nm, of Co10Si10", "note": "A start with moments didn't settle or gave no result, so a lower magnetic state may be missed. It has moments in r²SCAN, unlike the bulk in these runs. r²SCAN tends to overestimate a metal's moments, so they may be too large or spurious. In r²SCAN a start from larger moments didn't settle or gave no result.", "r²SCAN": 0.312, "PBEsol": 0.424, "RPBE": 0.713}, {"member": "0.75 nm, of Co16Si16", "note": "An atom moved by 0.9 Å from the ideal cut, so this has partly rebuilt itself, and may no longer have the named faces or the crystal's packing. A start with moments didn't settle or gave no result, so a lower magnetic state may be missed. It has moments in r²SCAN, unlike the bulk in these runs. r²SCAN tends to overestimate a metal's moments, so they may be too large or spurious. In r²SCAN it has a gap, so only thermal carriers conduct, and their number is very unsure, as these functionals usually underestimate gaps. The work function is then counted from within that gap.", "r²SCAN": 0.0414, "PBEsol": 0.24, "RPBE": 0.268}, {"member": "0.98 nm, of Co27Si27", "note": "An atom moved by 0.6 Å from the ideal cut, so this has partly rebuilt itself, and may no longer have the named faces or the crystal's packing. It has moments in r²SCAN, unlike the bulk in these runs. r²SCAN tends to overestimate a metal's moments, so they may be too large or spurious.", "r²SCAN": 0.0978, "PBEsol": 0.136, "RPBE": 0.114}, {"member": "1.32 nm, of Co49Si49", "note": "It has moments in r²SCAN, unlike the bulk in these runs. r²SCAN tends to overestimate a metal's moments, so they may be too large or spurious. In r²SCAN the conductance changes by over half within 0.1 eV of the chemical potential, so a small error in the levels would move it much.", "r²SCAN": 0.0685, "PBEsol": 0.189, "RPBE": 0.165}], "agreement": {"margin": 0.002, "all methods": {"on_each_member's_sign": {"agree": 5, "disagree": 0}, "on_each_pair's_order": {"agree": 6, "disagree": 4}}, "PBEsol against r²SCAN": {"on_each_member's_sign": {"agree": 5, "disagree": 0}, "on_each_pair's_order": {"agree": 7, "disagree": 3}, "mean_difference": 0.165, "mean_absolute_difference_as_percent_of_the_mean_size": 88.2, "mean_absolute_difference_in_changes_between_members_as_percent_of_their_mean_size": 72.8}, "RPBE against r²SCAN": {"on_each_member's_sign": {"agree": 5, "disagree": 0}, "on_each_pair's_order": {"agree": 6, "disagree": 4}, "mean_difference": 0.189, "mean_absolute_difference_as_percent_of_the_mean_size": 101.1, "mean_absolute_difference_in_changes_between_members_as_percent_of_their_mean_size": 90.6}}}, {"quantity": "the excess energy over the bulk and any surplus element, for the nominal surface, in J/m²", "methods_and_checks": ["Plane-wave DFT in VASP, for perfect, free-standing cuts through the crystal, relaxed in r²SCAN in their shortest repeat, and scaled to each other method's lattice. Sizes are nominal. The ballistic conductance counts the open channels at 300 K, and isn't a resistivity. It hasn't been checked against measurements."], "members": [{"member": "0.42 nm, of Co5Si5", "note": "An atom moved by 1.3 Å from the ideal cut, so this has partly rebuilt itself, and may no longer have the named faces or the crystal's packing. A start with moments didn't settle or gave no result, so a lower magnetic state may be missed. It has moments in r²SCAN, unlike the bulk in these runs. r²SCAN tends to overestimate a metal's moments, so they may be too large or spurious.", "r²SCAN": 2.51, "PBEsol": 2.82, "RPBE": 2.14}, {"member": "0.59 nm, of Co10Si10", "note": "A start with moments didn't settle or gave no result, so a lower magnetic state may be missed. It has moments in r²SCAN, unlike the bulk in these runs. r²SCAN tends to overestimate a metal's moments, so they may be too large or spurious. In r²SCAN a start from larger moments didn't settle or gave no result.", "r²SCAN": 2.63, "PBEsol": 2.97, "RPBE": 2.3}, {"member": "0.75 nm, of Co16Si16", "note": "An atom moved by 0.9 Å from the ideal cut, so this has partly rebuilt itself, and may no longer have the named faces or the crystal's packing. A start with moments didn't settle or gave no result, so a lower magnetic state may be missed. It has moments in r²SCAN, unlike the bulk in these runs. r²SCAN tends to overestimate a metal's moments, so they may be too large or spurious. In r²SCAN it has a gap, so only thermal carriers conduct, and their number is very unsure, as these functionals usually underestimate gaps. The work function is then counted from within that gap.", "r²SCAN": 2.59, "PBEsol": 2.95, "RPBE": 2.27}, {"member": "0.98 nm, of Co27Si27", "note": "An atom moved by 0.6 Å from the ideal cut, so this has partly rebuilt itself, and may no longer have the named faces or the crystal's packing. It has moments in r²SCAN, unlike the bulk in these runs. r²SCAN tends to overestimate a metal's moments, so they may be too large or spurious.", "r²SCAN": 2.49, "PBEsol": 2.82, "RPBE": 2.16}, {"member": "1.32 nm, of Co49Si49", "note": "It has moments in r²SCAN, unlike the bulk in these runs. r²SCAN tends to overestimate a metal's moments, so they may be too large or spurious. In r²SCAN the conductance changes by over half within 0.1 eV of the chemical potential, so a small error in the levels would move it much.", "r²SCAN": 2.52, "PBEsol": 2.84, "RPBE": 2.19}], "agreement": {"margin": 0.03, "all methods": {"on_each_member's_sign": {"agree": 5, "disagree": 0}, "on_each_pair's_order": {"agree": 6, "disagree": 0, "too_close_to_tell": 4}}, "PBEsol against r²SCAN": {"on_each_member's_sign": {"agree": 5, "disagree": 0}, "on_each_pair's_order": {"agree": 6, "disagree": 0, "too_close_to_tell": 4}, "mean_difference": 0.332, "mean_absolute_difference_as_percent_of_the_mean_size": 13.0, "mean_absolute_difference_in_changes_between_members_as_percent_of_their_mean_size": 33.3}, "RPBE against r²SCAN": {"on_each_member's_sign": {"agree": 5, "disagree": 0}, "on_each_pair's_order": {"agree": 6, "disagree": 0, "too_close_to_tell": 4}, "mean_difference": -0.336, "mean_absolute_difference_as_percent_of_the_mean_size": 13.2, "mean_absolute_difference_in_changes_between_members_as_percent_of_their_mean_size": 27.8}}}]}